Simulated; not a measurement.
{"reaction": "Ir(MeCp)(chd) + O → Ir(cyclo[C(CH2)CHCHCHCH])(chd) + OH", "what": "Abstraction in the gas: O takes H from C.", "abbreviations": {"MeCp": "methylcyclopentadienyl, C6H7", "chd": "1,3-cyclohexadiene, C6H8"}, "about": "One reaction of two uncharged molecules in the gas. The first is a precursor for atomic layer or chemical vapour deposition, a fragment of one or the product of its earlier exchanges, and the other a co-reactant, etchant, by-product or radical that it may meet. Such reactions run where doses overlap, and are only analogues of those on a surface. The reaction was listed by rule, so the same pair may react faster in another way, and its molecules may never have been made. Each is taken as a monomer, though some, such as BH3 and many of Al's, dimerise. Formulas show which atoms are joined, and no multiple bonds.", "method": {"program": "PySCF 2.15.1, in Gaussian basis sets with density fitting. Elements beyond Kr have scalar-relativistic core potentials, and lighter ones no relativity.", "search": "The learned potential OrbMol-v2 searched each molecule's shapes, conformers and spins. It sought the path from random guesses with the bonds half made, and by drawing the free molecules together, and followed each saddle down on both sides. Isomers of one complex are taken to interconvert freely.", "structures": "The lowest few forms of each molecule and the lowest path's saddles were relaxed in ωB97X-D3(BJ), in def2-TZVP with def2-SVP on C and H. So were that path's intermediates, and the reactants' complex and the deepest one where the potential binds them by over 34 kJ/mol, in one whole spin. That functional also gave the harmonic vibrations (by finite differences), the dipoles, the Mayer bond orders and the Hirshfeld charges, whose free atoms are spherical, spin-restricted Hartree–Fock ones.", "energies": "Single points on those structures in def2-TZVPD, with no counterpoise correction. ωB97M-V is the main method, and each molecule has the spin that is lowest in it. Open shells are unrestricted, and so is a singlet saddle, pair's complex or molecule with a partly filled d shell, where ωB97X-D3(BJ) finds that lower. Those states were tested for stability only in that functional, from which the others start. The d⁰ molecules of Cr, Ru and Os were tested too, unless a doubt says otherwise, but are taken as open shells only where all four functionals prefer that by 8 kJ/mol or more, since exact exchange favours it. Other singlet molecules are restricted and untested. r²SCAN has no exact exchange, and usually puts barriers too low. Spin–orbit coupling is left out, but for the levels of free O, OH and halogen atoms, which are from separate first-order PBE0 runs in our DFT code.", "thermal_terms": "Ideal gases at 1 bar, of rigid rotors with unscaled harmonic vibrations, each in one conformer. The entropy of modes under about 100 cm⁻¹ is damped by Grimme's formula. All the methods share these terms.", "rates": "Transition-state theory from the free reactants over each saddle, with Eckart's tunnelling. That is in series with their meeting, as hard spheres 5 Å across, and with the products' parting, by detailed balance with such a meeting (or for a single product, with its falling apart at kT/h). They're forward rates, in the limit of high pressure, with any complex in a steady state. An error of 10 kJ/mol changes one eightfold at 300 °C. The shared entropies' error can be tenfold too, and isn't in the spread.", "starts": "The second search also started from like pairs' saddles."}, "known_errors": ["Against measurements on small molecules, ωB97M-V missed three of our five marks. Its reaction enthalpies are off by 7 kJ/mol on average (8%) in 27 cases with no transition metal, which passed, and by 20 (24%) in 14 with one, which missed. Its 16 rates of abstraction are off threefold on average, which passed. Its 12 other rates are off twentyfold, and their changes between like cases by 106%, which missed. The worst are its only two of transition metals: Ti(NMe2)4 with NH3 is ten million times too slow, for no known reason, and Fe(CO)4 with H2, which changes spin, 20,000 times too fast. Its 20 activation energies are off by 7 kJ/mol (42%), which missed. In that order CCSD(T), which lacks that Ti case, is off by 6%, 16%, elevenfold, eightfold and 21%. Four more cases have no calculated rate. Nearly all the rates are of silanes and germanes, and none is of Mo, W, Ru, Rh or Ir, nor of an exchange between centres, a silylation, an addition to an oxo or a transfer of O.", "In 47 random cases with a rate, most of them small, a separate search from other random starts gave one over ten times higher in 1 (2%), by 300,000 times, and over ten times lower in 2.", "DFT refines only the potential's lowest saddle for a stage, unless that fails. "], "molecules": {"Ir(MeCp)(chd)": {"spin": "singlet", "reacting_bonds": ["C–H 1.10 Å, order 0.96"], "charges_e": ["Ir +0.15", "C -0.11"], "dipole_D": 1.13, "symmetry_number": 1}, "O": {"spin": "triplet", "dipole_D": 0.0, "symmetry_number": 1}, "Ir(cyclo[C(CH2)CHCHCHCH])(chd)": {"spin": "doublet", "charges_e": ["Ir +0.16"], "dipole_D": 0.52, "symmetry_number": 1}, "OH": {"spin": "doublet", "reacting_bonds": ["O–H 0.98 Å, order 0.99"], "charges_e": ["O -0.17"], "dipole_D": 1.75, "symmetry_number": 1}}, "reaction_enthalpy_at_298_K_kJ_mol": {"ωB97M-V": -40.5, "PW6B95-D3(BJ)": -47.7, "PBE0-D3(BJ)": -51.1, "r²SCAN-D4": -72.8, "range": "32.3 kJ/mol, 61% of their mean size", "signs": "agree"}, "of_which_zero_point_kJ_mol": -14.1, "reaction_entropy_at_298_K_J_mol_K": 23.9, "ωB97M-V_reaction_free_energy_at_1_bar_kJ_mol": {"100 °C": -49.5, "200 °C": -52.2, "300 °C": -55.0, "400 °C": -57.8}, "paths": [{"whole_spin": "triplet", "tries": 210, "path": "The lowest that one search found. A lower one may exist.", "another_search": "Those tries were in two searches, and the other's path is 1.7 powers of ten slower at 300 °C in ωB97M-V.", "stages": [{"saddle_between": "the reactants' complex and the products' complex, by descents on the potential, whose saddle is like this one", "imaginary_mode_cm-1": "1778i", "enthalpy_over_the_free_reactants_at_298_K_kJ_mol": {"ωB97M-V": -14.7, "PW6B95-D3(BJ)": -33.6, "PBE0-D3(BJ)": -50.9, "r²SCAN-D4": -115.6, "range": "100.9 kJ/mol, 188% of their mean size", "signs": "agree"}, "of_which_zero_point_kJ_mol": -13.0, "entropy_at_298_K_J_mol_K": -124.6, "parting": ["C–H 1.35 Å, order 0.54"], "forming": ["O–H 1.27 Å, order 0.37"], "other_bonds_between_the_two": ["Ir–O 1.81 Å, order 1.31"], "charge_on_the_first_reactants_atoms_e": 0.31, "spin_on_them": 1.57, "structure_Å": "Ir 0.00 0.00 0.00; C 1.68 1.28 2.89; H 0.46 0.87 2.51; H 1.86 1.15 3.97; H 1.62 2.32 2.55; C 2.25 0.34 2.01; C 2.16 0.41 0.54; H 2.32 1.37 0.05; C 2.85 -0.78 0.08; H 3.10 -1.00 -0.96; C 3.18 -1.60 1.18; H 3.64 -2.59 1.12; C 2.81 -0.95 2.35; H 2.90 -1.33 3.37; C -0.95 -1.26 -1.40; H -1.15 -2.30 -1.13; C 0.31 -0.86 -1.94; H 1.11 -1.58 -2.11; C 0.49 0.57 -1.99; H 1.51 0.91 -2.17; C -0.61 1.48 -2.53; H -0.55 1.51 -3.63; H -0.41 2.50 -2.17; C -1.99 0.99 -2.05; H -2.53 1.81 -1.54; H -2.62 0.68 -2.90; C -1.84 -0.17 -1.09; H -2.73 -0.43 -0.50; O -0.41 0.38 1.72"}], "lowest_complexes_found": [{"what": "the products' complex", "enthalpy_over_the_free_reactants_at_298_K_kJ_mol": {"ωB97M-V": -127.3, "PW6B95-D3(BJ)": -128.9, "PBE0-D3(BJ)": -140.0, "r²SCAN-D4": -187.9, "range": "60.6 kJ/mol, 41% of their mean size", "signs": "agree"}, "entropy_at_298_K_J_mol_K": -126.9, "parting": ["C–H 3.58 Å, order 0.00"], "forming": ["O–H 0.97 Å, order 0.94"], "other_bonds_between_the_two": ["Ir–O 1.98 Å, order 0.90"], "charge_on_the_first_reactants_atoms_e": 0.37, "spin_on_them": 1.79}, {"what": "the reactants' complex", "enthalpy_over_the_free_reactants_at_298_K_kJ_mol": {"signs": "agree"}, "entropy_at_298_K_J_mol_K": -113.1, "parting": ["C–H 1.10 Å, order 0.94"], "forming": ["O–H 3.12 Å, order 0.00"], "other_bonds_between_the_two": ["Ir–O 1.79 Å, order 1.47"], "charge_on_the_first_reactants_atoms_e": 0.29, "spin_on_them": 1.24}]}], "rates": {"°C": [100, 200, 300, 400], "log10_rate_constant_cm3_per_molecule_and_s": {"ωB97M-V": [-10.9, -11.2, -11.4, -11.5], "PW6B95-D3(BJ)": [-9.3, -9.5, -9.8, -10.0], "PBE0-D3(BJ)": [-9.2, -9.2, -9.2, -9.2], "r²SCAN-D4": [-9.2, -9.2, -9.2, -9.1], "range": [1.7, 2.0, 2.2, 2.4]}, "ωB97M-V_log10_chance_per_collision": [-1.7, -2.0, -2.2, -2.3], "ωB97M-V_limited_at_300_°C_by": "a saddle", "ωB97M-V_tunnelling_factor_at_the_highest_saddle": [1.0, 1.0, 1.0, 1.0]}, "run_times": ["search over shapes, conformers and spins, with the learned potential OrbMol-v2, 2 runs (27 to 28 atoms): 157 to 219 s each on 16 vCPUs (AMD EPYC).", "ωB97X-D3(BJ) relaxations and vibrations, and single points in four functionals, in PySCF, 2 runs (27 to 28 atoms): 4,936 to 6,047 s each on 8 vCPUs (Intel Xeon).", "ωB97X-D3(BJ) relaxations and vibrations, and single points in four functionals, in PySCF, 2 runs (1 to 2 atoms): 5 to 7 s each on 4 vCPUs (AMD EPYC).", "search over shapes, conformers and spins, with the learned potential OrbMol-v2 (2 atoms): 9 s on 4 vCPUs (Intel Xeon).", "search for a reaction's path, with the learned potential OrbMol-v2, 2 runs (29 atoms): 1,135 to 1,360 s each on 16 vCPUs (AMD EPYC).", "ωB97X-D3(BJ) saddle search and vibrations, and single points in four functionals, in PySCF, 2 runs (29 atoms): 4,950 to 31,812 s each on 16 vCPUs (AMD EPYC, Intel Xeon).", "ωB97X-D3(BJ) relaxation of a complex, its vibrations, and single points in four functionals, in PySCF, 4 runs (29 atoms): 4,835 to 7,458 s each on 16 vCPUs (AMD EPYC, Intel Xeon)."]}